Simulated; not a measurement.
{"formula": "TlIn(CO3)2", "space_group": "C2/c", "property": "band gap", "method": {"name": "HSE06, without phonons or spin–orbit coupling, but for the values that name the coupling", "program": "dft", "known_error": "In our tests on crystals other than halides to which it gave 4 to 6 eV, HSE06 missed 14 measured band gaps by 0.4 eV on average, nearly always too narrow, and 28 edges of absorption by as much, either way."}, "notes": ["HSE06's band edges were sought on its k-mesh, at points where the ground state's bands lie at or near their edges, and where its own levels pointed to a narrower gap. So a place that symmetry doesn't fix is usually taken from those bands, and is only rough.", "The change that spin–orbit coupling makes to the gap is from HSE06 made self-consistent with it.", "Coordinates of k are in the reciprocal axes of the conventional cell."], "values": {"band_gap_eV": 5.38, "gap_type": "indirect, but nearly direct", "valence_top_at": "Γ", "conduction_bottom_at": "near k = (0.13, 0, −0.27)", "least_direct_gap_eV": 5.39, "least_direct_gap_at": "Γ", "band_gap_with_spin_orbit_eV": 5.37, "least_direct_gap_with_spin_orbit_eV": 5.38}, "structure": {"cell": {"a": 8.635, "b": 9.589, "c": 6.856, "beta": 109.82}, "sites": [["Tl", "4e", 0, 0.1001, 0.25], ["In", "4e", 0, 0.6531, 0.25], ["C", "8f", 0.211, 0.3873, 0.2211], ["O", "8f", 0.0887, 0.332, 0.079], ["O", "8f", 0.1525, 0.1777, 0.6985], ["O", "8f", 0.1998, 0.491, 0.7945]], "relaxed_in": "r²SCAN", "starting_structure": "a guess, made by putting other elements into another crystal's structure, and relaxing or resizing it with learned potentials"}, "ground_state": {"method": "r²SCAN", "program": "dft", "energy_above_hull_meV_per_atom": 0, "band_gap_eV": 4.59, "band_gap_with_spin_orbit_eV": 4.58, "magnetic_order": "none"}, "notes_on_the_results": {"notes": ["At their nearest, the two edges' k-points lie 0.24 Å⁻¹ apart."]}, "run_times": {"this_property": ["HSE06 single point with band energies, 2 runs (20 atoms, 18 k-points): 10 s (bands at 2 k-points) and 26 s (bands at 8 k-points) on 16 vCPUs.", "HSE06+SOC single point with band energies (20 atoms, 18 k-points, bands at 2 k-points): 64 s on 16 vCPUs (AMD EPYC).", "Together these used 27 vCPU-minutes."]}}